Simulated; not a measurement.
{"material": "P2₁/c ZrO₂(11-1) on Pm-3m CsPbF₃(100)", "family": "junctions of semiconductors and insulators", "design": {"substrate": "CsPbF3", "film": "ZrO2", "fit": 1}, "method": "One abrupt interface between two stoichiometric slabs in vacuum, at 0 K, with the film strained to the substrate. Indices are on the axes of each space group's standard setting. Each crystal was relaxed beforehand in r²SCAN+rVV10 in VASP. The learned potential PET-MAD ranked its faces and endings, and with D3 chose the arrangement, and but for magnetic metals and some other magnets set the film's thinning and inner displacements and each slab's far face, which DFT holds as they are. r²SCAN+rVV10 in our DFT code (PAW, 480 eV, dipole correction) relaxed up to 6 Å on each side of the interface, and the same atoms of each slab alone, for up to three pairs of endings. The values are those of the pair with the highest work of separation less the cost of its two cuts, which is the potential's less what the bare slabs gain in DFT. Band edges are those of the unstrained bulk crystals in HSE06, plus any spin–orbit shift, lined up by the atoms' potentials in each slab's middle, and followed to the interface along any field there. The spin–orbit shifts of CsPbF₃ are HSE06's own, on that build. They're how far the whole zone's edges move, against the mean potential, when the coupling is turned on. The spin–orbit shifts of ZrO₂ are from r²SCAN in VASP.", "check_against_measurements": {"summary": "The valence offsets were compared with published measurements on 103 pairs, whatever face was measured, and the conduction offsets on 40, many of them derived from measured gaps. They were 0.91 and 0.93 eV off (root mean square). Half of the valence offsets were within 0.38 eV, but 19 missed by over 1 eV, and the worst by 3.9 eV. Sorted afterwards, those with a face that is said to be made neutral by a partly filled plane, or with a warning of a field, did no better than predicting no change, and those with a gap of over 6 eV were about 1.2 eV off. The work and the dipole are unchecked. About a fifth of the library was added after this comparison: most of its magnets, ordered alloys and semimetals, every crystal of over 24 atoms, and those with Pr, Nd or a noble gas.", "properties": {"valence offset": {"bar": "missed, with a mean error in a change of 0.92 eV, against a bar of 0.35 and 1.76 for predicting no change", "least_change_taken_as_resolved": "0.95 eV"}, "conduction offset": {"bar": "missed, with a mean error in a change of 0.70 eV, against a bar of 0.35 and 1.42 for predicting no change", "least_change_taken_as_resolved": "0.95 eV"}}}, "warnings": ["Nothing tests how far the two crystals would react in time, or whether this interface could be grown. Other faces, endings or oxygen contents can give very different values."], "caution": "Some of these results are doubtful; see the notes after them.", "substrate": {"formula": "CsPbF3", "space_group": "Pm-3m", "lattice_lengths_A": [4.801, 4.801, 4.801], "face": "(100)", "cells_in_the_ending": 1, "outer_planes_before_relaxing": "PbF₂, CsF at 2.4 Å", "on_the_relaxed_bare_face": "each element's outermost atom lies at a depth of 0.0 Å for Pb, 0.4 Å for F and 2.3 Å for Cs", "hse06_gap_eV": 2.59, "r2scan_rvv10_gap_without_spin_orbit_coupling_eV": 3.04, "spin_orbit_coupling_included": true, "bare_ionisation_energy_eV": 4.74, "bare_electron_affinity_eV": 2.15}, "film": {"formula": "ZrO2", "space_group": "P2_1/c", "lattice_lengths_A": [5.141, 5.22, 5.318], "face": "(11-1)", "cells_in_the_ending": 1, "outer_planes_before_relaxing": "O, O₂ at 0.5 Å, Zr₂O at 1.0 Å, Zr₂O at 1.4 Å", "on_the_relaxed_bare_face": "each element's outermost atom lies at a depth of 0.0 Å for O and 0.9 Å for Zr", "note": "The lattice lengths are the unstrained crystal's, and the bare levels the strained film's.", "hse06_gap_eV": 5.2, "r2scan_rvv10_gap_without_spin_orbit_coupling_eV": 4.13, "spin_orbit_coupling_included": true, "bare_ionisation_energy_eV": 7.79, "bare_electron_affinity_eV": 2.59}, "fit": "2 cells of ZrO₂(11-1) on 4 of CsPbF₃(100), with [101] along [011], in 92.2 Å² and 224 atoms; the film is strained by +3.7% and −0.1% in the plane and −1.0% along its normal", "values": {"valence_offset_eV": -1.69, "conduction_offset_eV": 0.92, "work_of_separation_J_per_m2": 0.97, "shortest_distance_across_A": 2.08, "interface_dipole_eV": 1.35, "alignment": "straddling (type I), with the lower conduction edge in CsPbF₃ and the higher valence edge in CsPbF₃"}, "standard_errors": {}, "definitions": {"valence_offset_eV": "The film's valence edge less the substrate's.", "conduction_offset_eV": "The film's conduction edge less the substrate's.", "work_of_separation_J_per_m2": "The energy to part the interface into two relaxed slabs, with the film still strained.", "shortest_distance_across_A": "The shortest distance between an atom of the substrate and one of the film.", "interface_dipole_eV": "How far joining raises the film's levels against the substrate's, from where a common vacuum level puts them."}, "search": ["the learned potential PET-MAD, with D3's dispersion, relaxed 32 placings of 2 pairs of endings, and has a work of separation of 0.97 J/m² for this one", "CsPbF₃ ends, before relaxing and in one cell of its face, in PbF₂, CsF at 2.4 Å", "ZrO₂ ends, before relaxing and in one cell of its face, in O, O₂ at 0.5 Å, Zr₂O at 1.0 Å, Zr₂O at 1.4 Å"], "other_endings": ["in the same DFT with CsPbF₃ ending in CsF, PbF₂ at 2.4 Å, which ranks 0.16 J/m² behind: valence offset −0.84 eV, conduction offset +1.77 eV, dipole +3.16 eV and work of separation 0.80 J/m², with a bare ionisation energy of 3.79 eV for CsPbF₃ and Zr–F nearest across (its joined cell's furthest atom, of F, moved 1.77 Å; less sure, for a rearranged joined cell and the start of a reaction or of mixing)"], "bonding": "shortest distance across 2.08 Å (Zr–F, the film's atom first); contacts within 1.17 times their covalent radii and 0.7 Å of both atoms' shortest: Zr–F 6.5 per nm² at 2.08–2.26 Å, O–Pb 3.3 per nm² at 2.41–2.47 Å", "structure": {"cell_A": [[4.801, 4.801, 0.0], [-9.603, 9.603, 0.0], [0.0, 0.0, 50.4]], "symbols": "Cs F Pb F F Cs F Pb F F Cs F Pb F F Cs F Pb F F Cs F Pb F F Cs F Pb F F Cs F Pb F F Cs F Pb F F Cs F Pb F F Cs F Pb F F Cs F Pb F F Cs F Pb F F Cs F Pb F F Cs F Pb F F Cs F Pb F F Cs F Pb F F O O O Zr O Zr Zr O Zr O O O O O O Zr O Zr Zr O Zr O O O O O O Zr O Zr Zr O Zr O O O O O O Zr O Zr Zr O Zr O O O O O O Zr O Zr Zr O Zr O O O O O O Zr O Zr Zr O Zr O O O O O O Zr O Zr Zr O Zr O O O O O O Zr O Zr Zr O Zr O O O O O O Zr O Zr Zr O Zr O O O O O O Zr O Zr Zr O Zr O O O O O O Zr O Zr Zr O Zr O O O O O O Zr O Zr Zr O Zr O O O", "substrate_atoms": 80, "positions_from_the_learned_potential_A": [[-4.78, 4.8, 7.15], [-2.43, 7.2, 6.98], [-2.37, 7.22, 9.28], [-4.74, 7.17, 9.17], [-2.46, 4.82, 9.17], [-4.8, 4.8, 11.82], [-2.4, 7.2, 11.82], [-2.4, 7.2, 14.22], [-4.8, 7.2, 14.22], [-2.4, 4.8, 14.22], [-4.8, 4.8, 16.62], [-2.4, 7.2, 16.62], [-2.4, 7.2, 19.02], [-4.8, 7.2, 19.02], [-2.4, 4.8, 19.02], [-0.25, 9.48, 21.38], [-2.5, 7.5, 21.48], [-2.51, 6.59, 23.86], [-4.82, 7.03, 24.2], [-2.41, 4.78, 22.42], [-4.78, 9.61, 7.15], [-2.43, 12.0, 6.98], [-7.17, 7.22, 9.28], [-4.74, 11.97, 9.17], [-2.46, 9.63, 9.17], [-4.8, 9.6, 11.82], [-2.4, 12.0, 11.82], [-2.4, 12.0, 14.22], [-4.8, 12.0, 14.22], [-2.4, 9.6, 14.22], [-4.8, 9.6, 16.62], [-2.4, 12.0, 16.62], [-2.4, 12.0, 19.02], [-4.8, 12.0, 19.02], [-2.4, 9.6, 19.02], [-4.86, 9.27, 21.47], [-6.76, 7.09, 21.44], [-2.8, 11.64, 23.82], [-4.57, 12.02, 22.38], [-2.63, 9.23, 24.55], [-9.58, 9.61, 7.15], [2.38, 2.4, 6.98], [-7.17, 12.02, 9.28], [0.06, 2.37, 9.17], [-7.26, 9.63, 9.17], [0.0, 0.0, 11.82], [2.4, 2.4, 11.82], [2.4, 2.4, 14.22], [0.0, 2.4, 14.22], [-7.2, 9.6, 14.22], [0.0, 0.0, 16.62], [2.4, 2.4, 16.62], [2.4, 2.4, 19.02], [0.0, 2.4, 19.02], [-7.2, 9.6, 19.02], [0.09, 0.2, 21.19], [1.93, 2.46, 21.46], [-6.59, 12.5, 23.66], [0.15, 1.41, 24.5], [-6.58, 10.22, 24.08], [0.02, 4.8, 7.15], [2.38, 7.2, 6.98], [-2.37, 2.42, 9.28], [0.06, 7.17, 9.17], [2.35, 4.82, 9.17], [0.0, 4.8, 11.82], [-2.4, 2.4, 11.82], [-2.4, 2.4, 14.22], [-0.0, 7.2, 14.22], [2.4, 4.8, 14.22], [0.0, 4.8, 16.62], [-2.4, 2.4, 16.62], [-2.4, 2.4, 19.02], [-0.0, 7.2, 19.02], [2.4, 4.8, 19.02], [0.16, 4.87, 21.16], [2.4, 6.72, 21.4], [-1.93, 2.74, 23.69], [0.58, 7.92, 24.08], [2.0, 5.1, 24.2], [-8.68, 9.6, 43.42], [2.93, 3.3, 42.93], [-5.66, 9.09, 42.85], [-7.44, 10.82, 42.52], [0.53, 2.58, 42.48], [-5.82, 6.99, 42.26], [-3.92, 9.93, 41.99], [-3.19, 11.95, 42.26], [-4.81, 13.32, 41.98], [3.37, 5.45, 41.46], [-5.49, 11.22, 41.33], [-8.14, 9.85, 40.94], [-5.78, 6.63, 40.3], [-3.54, 9.96, 39.9], [-5.13, 13.31, 39.73], [-4.23, 7.89, 39.4], [-5.9, 9.19, 39.24], [-5.22, 11.26, 39.16], [-7.98, 9.38, 38.96], [-7.29, 11.44, 38.85], [-1.74, 10.31, 38.7], [-3.21, 12.1, 38.38], [-0.05, 1.05, 38.24], [-5.06, 6.82, 37.84], [-5.05, 10.82, 37.15], [-7.66, 9.39, 36.75], [-2.08, 10.33, 36.6], [-3.57, 12.13, 36.27], [-5.22, 13.42, 36.11], [0.29, 1.05, 36.01], [2.3, 4.02, 35.85], [-4.19, 8.45, 35.75], [-5.85, 9.74, 35.58], [-7.34, 11.55, 35.26], [-6.56, 7.68, 35.11], [-4.36, 11.05, 34.71], [0.44, 0.65, 34.01], [2.64, 4.02, 33.61], [-6.19, 9.76, 33.46], [1.93, 1.96, 33.14], [-2.13, 10.45, 32.97], [-6.21, 7.68, 32.87], [-4.21, 10.65, 32.71], [-3.5, 12.68, 32.61], [-5.15, 13.97, 32.45], [-4.24, 8.57, 32.12], [-5.86, 11.91, 31.97], [-8.47, 10.48, 31.57], [-6.06, 7.28, 30.88], [-3.88, 10.65, 30.48], [4.1, 4.4, 30.33], [-4.6, 8.58, 30.0], [-6.23, 9.87, 29.81], [-5.53, 11.91, 29.73], [-8.33, 10.09, 29.57], [1.99, 2.51, 29.5], [-2.06, 10.99, 29.33], [-3.58, 12.83, 28.99], [-0.35, 1.74, 28.79], [-5.32, 7.42, 28.44], [-5.41, 11.52, 27.73], [-7.98, 10.1, 27.32], [-2.48, 11.03, 27.24], [-3.96, 12.85, 26.87], [4.06, 4.59, 26.58], [0.05, 1.79, 26.55], [-5.27, 7.08, 26.44], [-4.56, 9.14, 26.44], [-6.14, 10.37, 26.17], [1.97, 2.71, 25.89], [-6.92, 8.29, 25.8], [-4.72, 11.77, 25.23], [-1.48, 7.2, 43.42], [-4.28, 5.7, 42.93], [1.55, 6.68, 42.85], [-0.23, 8.42, 42.52], [-1.87, 9.79, 42.48], [1.39, 4.59, 42.26], [-1.52, 2.73, 41.99], [-0.79, 4.74, 42.26], [-2.4, 6.12, 41.98], [-3.83, 7.85, 41.46], [-3.09, 4.02, 41.33], [-0.93, 7.45, 40.94], [1.42, 4.23, 40.3], [-1.14, 2.76, 39.9], [-2.73, 6.11, 39.73], [2.97, 5.48, 39.4], [1.3, 6.79, 39.24], [-2.82, 4.06, 39.16], [-0.78, 6.98, 38.96], [-0.09, 9.04, 38.85], [0.66, 3.11, 38.7], [-0.81, 4.9, 38.38], [-2.45, 8.25, 38.24], [2.15, 4.42, 37.84], [-2.65, 3.62, 37.15], [-0.46, 6.99, 36.75], [0.32, 3.13, 36.6], [-1.17, 4.93, 36.27], [-2.82, 6.22, 36.11], [-2.11, 8.25, 36.01], [-4.91, 6.42, 35.85], [3.01, 6.05, 35.75], [1.35, 7.34, 35.58], [-0.13, 9.15, 35.26], [0.65, 5.28, 35.11], [-1.96, 3.85, 34.71], [-1.96, 7.85, 34.01], [-4.56, 6.42, 33.61], [1.01, 7.36, 33.46], [-0.47, 9.16, 33.14], [0.27, 3.25, 32.97], [0.99, 5.28, 32.87], [-1.81, 3.45, 32.71], [-1.1, 5.48, 32.61], [-2.75, 6.77, 32.45], [2.96, 6.17, 32.12], [-3.46, 4.71, 31.97], [-1.27, 8.08, 31.57], [1.14, 4.88, 30.88], [-1.46, 3.42, 30.47], [-3.1, 6.78, 30.34], [2.63, 6.18, 30.0], [0.96, 7.46, 29.86], [-3.14, 4.69, 29.77], [-1.12, 7.66, 29.6], [-0.42, 9.69, 29.53], [0.35, 3.8, 29.3], [-1.15, 5.58, 29.02], [-2.79, 8.94, 28.84], [1.84, 5.11, 28.41], [-2.99, 4.29, 27.78], [-0.88, 7.71, 27.45], [-0.03, 3.83, 27.18], [-1.47, 5.59, 26.91], [-3.09, 6.97, 26.44], [-2.42, 9.0, 26.68], [1.92, 4.8, 26.39], [2.74, 6.84, 26.17], [0.9, 8.16, 26.22], [-0.49, 9.8, 26.07], [0.28, 6.1, 25.98], [-2.35, 4.62, 25.27]], "relaxed_positions_A": [[-4.78, 4.8, 7.15], [-2.43, 7.2, 6.98], [-2.37, 7.22, 9.28], [-4.74, 7.17, 9.17], [-2.46, 4.82, 9.17], [-4.8, 4.8, 11.82], [-2.4, 7.2, 11.82], [-2.4, 7.2, 14.22], [-4.8, 7.2, 14.22], [-2.4, 4.8, 14.22], [-4.8, 4.8, 16.62], [-2.4, 7.2, 16.62], [-2.4, 7.2, 19.02], [-4.8, 7.2, 19.02], [-2.4, 4.8, 19.02], [-0.22, 9.48, 21.33], [-2.55, 7.53, 21.48], [-2.52, 6.61, 23.81], [-4.82, 7.03, 24.2], [-2.41, 4.79, 22.39], [-4.78, 9.61, 7.15], [-2.43, 12.0, 6.98], [-7.17, 7.22, 9.28], [-4.74, 11.97, 9.17], [-2.46, 9.63, 9.17], [-4.8, 9.6, 11.82], [-2.4, 12.0, 11.82], [-2.4, 12.0, 14.22], [-4.8, 12.0, 14.22], [-2.4, 9.6, 14.22], [-4.8, 9.6, 16.62], [-2.4, 12.0, 16.62], [-2.4, 12.0, 19.02], [-4.8, 12.0, 19.02], [-2.4, 9.6, 19.02], [-4.88, 9.33, 21.38], [-6.74, 7.09, 21.44], [-2.8, 11.63, 23.78], [-4.57, 12.04, 22.36], [-2.64, 9.24, 24.54], [-9.58, 9.61, 7.15], [2.38, 2.4, 6.98], [-7.17, 12.02, 9.28], [0.06, 2.37, 9.17], [-7.26, 9.63, 9.17], [0.0, 0.0, 11.82], [2.4, 2.4, 11.82], [2.4, 2.4, 14.22], [0.0, 2.4, 14.22], [-7.2, 9.6, 14.22], [0.0, 0.0, 16.62], [2.4, 2.4, 16.62], [2.4, 2.4, 19.02], [0.0, 2.4, 19.02], [-7.2, 9.6, 19.02], [0.09, 0.2, 21.15], [1.95, 2.41, 21.45], [-6.59, 12.5, 23.64], [0.15, 1.43, 24.48], [-6.6, 10.23, 24.06], [0.02, 4.8, 7.15], [2.38, 7.2, 6.98], [-2.37, 2.42, 9.28], [0.06, 7.17, 9.17], [2.35, 4.82, 9.17], [0.0, 4.8, 11.82], [-2.4, 2.4, 11.82], [-2.4, 2.4, 14.22], [0.0, 7.2, 14.22], [2.4, 4.8, 14.22], [0.0, 4.8, 16.62], [-2.4, 2.4, 16.62], [-2.4, 2.4, 19.02], [0.0, 7.2, 19.02], [2.4, 4.8, 19.02], [0.17, 4.85, 21.15], [2.36, 6.71, 21.4], [-1.93, 2.72, 23.68], [0.58, 7.92, 24.06], [2.01, 5.1, 24.19], [-8.67, 9.6, 43.39], [2.93, 3.3, 42.9], [-5.65, 9.08, 42.83], [-7.43, 10.82, 42.5], [0.54, 2.58, 42.46], [-5.81, 6.99, 42.23], [-3.91, 9.93, 41.96], [-3.18, 11.94, 42.24], [-4.8, 13.32, 41.96], [3.38, 5.45, 41.44], [-5.48, 11.22, 41.3], [-8.13, 9.85, 40.91], [-5.77, 6.62, 40.28], [-3.53, 9.96, 39.87], [-5.12, 13.31, 39.7], [-4.22, 7.88, 39.37], [-5.9, 9.19, 39.21], [-5.21, 11.26, 39.14], [-7.97, 9.38, 38.94], [-7.28, 11.44, 38.83], [-1.73, 10.31, 38.68], [-3.2, 12.1, 38.36], [-0.04, 1.05, 38.22], [-5.05, 6.82, 37.82], [-5.04, 10.82, 37.12], [-7.65, 9.39, 36.72], [-2.07, 10.33, 36.57], [-3.56, 12.13, 36.25], [-5.21, 13.42, 36.08], [0.3, 1.04, 35.98], [2.3, 4.02, 35.82], [-4.18, 8.45, 35.72], [-5.84, 9.74, 35.56], [-7.33, 11.55, 35.23], [-6.55, 7.68, 35.08], [-4.35, 11.05, 34.68], [0.45, 0.65, 33.99], [2.65, 4.02, 33.59], [-6.18, 9.76, 33.44], [1.94, 1.96, 33.11], [-2.12, 10.45, 32.95], [-6.21, 7.67, 32.85], [-4.2, 10.65, 32.69], [-3.49, 12.68, 32.59], [-5.14, 13.97, 32.42], [-4.23, 8.57, 32.1], [-5.85, 11.91, 31.95], [-8.46, 10.47, 31.55], [-6.05, 7.28, 30.85], [-3.88, 10.65, 30.45], [4.1, 4.4, 30.3], [-4.59, 8.58, 29.98], [-6.23, 9.86, 29.79], [-5.53, 11.91, 29.71], [-8.32, 10.09, 29.54], [2.0, 2.52, 29.47], [-2.06, 10.99, 29.3], [-3.58, 12.82, 28.97], [-0.35, 1.75, 28.76], [-5.32, 7.42, 28.41], [-5.41, 11.52, 27.71], [-7.98, 10.09, 27.3], [-2.48, 11.03, 27.21], [-3.96, 12.85, 26.84], [4.06, 4.59, 26.55], [0.05, 1.79, 26.53], [-5.26, 7.08, 26.41], [-4.56, 9.14, 26.42], [-6.14, 10.37, 26.15], [1.97, 2.72, 25.87], [-6.92, 8.29, 25.77], [-4.73, 11.78, 25.21], [-1.47, 7.2, 43.39], [-4.27, 5.7, 42.9], [1.56, 6.68, 42.83], [-0.22, 8.42, 42.5], [-1.86, 9.78, 42.46], [1.4, 4.59, 42.23], [-1.51, 2.73, 41.96], [-0.78, 4.74, 42.24], [-2.4, 6.12, 41.96], [-3.83, 7.85, 41.44], [-3.08, 4.02, 41.3], [-0.92, 7.45, 40.91], [1.43, 4.22, 40.28], [-1.13, 2.75, 39.87], [-2.72, 6.1, 39.7], [2.98, 5.48, 39.37], [1.31, 6.79, 39.21], [-2.81, 4.06, 39.14], [-0.77, 6.98, 38.94], [-0.08, 9.04, 38.83], [0.67, 3.11, 38.68], [-0.8, 4.9, 38.36], [-2.44, 8.25, 38.22], [2.15, 4.42, 37.82], [-2.64, 3.62, 37.12], [-0.45, 6.99, 36.72], [0.33, 3.13, 36.57], [-1.16, 4.93, 36.25], [-2.81, 6.22, 36.08], [-2.1, 8.25, 35.98], [-4.9, 6.42, 35.82], [3.02, 6.05, 35.72], [1.36, 7.34, 35.56], [-0.12, 9.14, 35.23], [0.66, 5.28, 35.08], [-1.95, 3.84, 34.68], [-1.95, 7.85, 33.99], [-4.55, 6.42, 33.59], [1.02, 7.36, 33.44], [-0.46, 9.16, 33.11], [0.28, 3.24, 32.95], [1.0, 5.27, 32.85], [-1.8, 3.45, 32.69], [-1.09, 5.48, 32.59], [-2.74, 6.77, 32.42], [2.97, 6.17, 32.1], [-3.45, 4.71, 31.95], [-1.26, 8.07, 31.55], [1.15, 4.87, 30.85], [-1.46, 3.42, 30.45], [-3.09, 6.78, 30.31], [2.64, 6.18, 29.97], [0.97, 7.46, 29.84], [-3.13, 4.69, 29.74], [-1.11, 7.66, 29.57], [-0.42, 9.7, 29.5], [0.35, 3.81, 29.28], [-1.15, 5.57, 29.0], [-2.79, 8.95, 28.82], [1.85, 5.12, 28.39], [-3.0, 4.29, 27.75], [-0.89, 7.71, 27.42], [-0.03, 3.84, 27.16], [-1.47, 5.59, 26.88], [-3.1, 6.98, 26.42], [-2.43, 9.01, 26.65], [1.93, 4.81, 26.37], [2.75, 6.85, 26.14], [0.89, 8.16, 26.19], [-0.49, 9.8, 26.06], [0.29, 6.11, 25.96], [-2.35, 4.63, 25.24]], "largest_force_eV_per_A": 0.023}, "notes_on_the_results": {"warnings": ["Alone, the slab of CsPbF₃ carries a field, by which its bare levels were moved 0.13 eV.", "The joined cell has rearranged, moving an atom of F in CsPbF₃ by 1.5 Å, and another search could end elsewhere.", "The crystals have begun to react or mix, and the values include that. These atoms have lost at least half of their shortest bonds to their own crystal, and are bonded to the other: 3 F of CsPbF₃ (from Pb to Zr).", "The comparison with measurements had no search of the whole zone, and took every spin–orbit shift from r²SCAN, so it doesn't test how the edges of CsPbF₃ are found here."]}, "run_times": ["structure search with the learned potential PET-MAD and D3 (224 atoms): 665 s on 16 vCPUs (AMD EPYC).", "r²SCAN+rVV10 potentials and edges of a bulk crystal in our DFT code, 2 runs (5 to 12 atoms): 5 to 6 s each on 16 vCPUs (AMD EPYC).", "HSE06 band edges of a bulk crystal in our DFT code, 2 runs (5 to 12 atoms): 5 to 7 s each on 16 vCPUs (AMD EPYC).", "r²SCAN+rVV10 relaxation of a slab in our DFT code, 5 runs (80 to 224 atoms): 57 to 1,171 s each on 16 vCPUs (AMD EPYC, Intel Xeon).", "r²SCAN+rVV10 single point of a slab in our DFT code, 5 runs (80 to 224 atoms): 54 to 323 s each on 16 vCPUs (AMD EPYC, Intel Xeon).", "HSE06 band edges of CsPbF₃, at listed points and over the zone, in our DFT code (5 atoms): 9 s on 16 vCPUs (AMD EPYC).", "HSE06 band edges of CsPbF₃ over the zone, without and with spin–orbit coupling, each started from r²SCAN, in our DFT code (5 atoms): 24 s on 16 vCPUs (Intel Xeon).", "HSE06 band edges of ZrO₂, at listed points and over the zone, in our DFT code (12 atoms): 13 s on 16 vCPUs (AMD EPYC)."]}